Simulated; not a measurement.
{"material": "amorphous Sb₂₅Ge₂₂Se₃₂.₃Te₂₀.₇", "family": "chalcogenide glasses", "design": {"Ge": 22, "As": 0, "Sb": 25, "Si": 0, "Ga": 0, "chalcogens": {"Se": 61, "Te": 39}}, "nominal_atomic_percent": {"Sb": 25, "Ge": 22, "Se": 32.33, "Te": 20.67}, "method": "One small cell of this glass, which a learned potential quenched from the melt. r²SCAN-D3 in the DFT code relaxed the atoms without spin, in a cell whose volume the potential had set, and HSE06 was run on the result. A gap lies between a cell's highest filled and lowest empty levels at Γ. The gap without tail states leaves about four orbitals per hundred atoms out of each band. The formation energy is from the elements' crystals, with no correction. The quench is many orders of magnitude faster than any real melt's, and the glass has no hydrogen or pores, so a deposited film may be denser or lighter. This composition may crystallise or unmix when it is really melted. In tests r²SCAN-D3 lowered the potential's resting cells by 20 to 75 meV/atom, so the potential's structures are approximate.", "check_against_measurements": "None of these values has been checked against measurements.", "atoms_in_the_cell": {"Ge": 18, "Sb": 20, "Se": 26, "Te": 17}, "shows_crystalline_order": false, "formation_energy_ev_per_atom": -0.083, "r2scan_gap_ev": 0.586, "r2scan_gap_without_tail_states_ev": 1.217, "hse06_gap_ev": 0.875, "hse06_gap_without_tail_states_ev": 1.54, "relaxation": {"converged": true, "steps": 10, "energy_change_ev": -1.437, "largest_force_left_ev_per_angstrom": 0.041}, "structure_from_the_learned_potential": {"cubic_cell_side_angstrom": 13.605, "positions_angstrom": {"Ge": [[4.117, 3.885, 10.394], [10.025, 7.234, 11.313], [12.782, 9.031, 3.442], [9.057, 1.375, 6.197], [6.178, 5.193, 9.858], [1.429, 9.025, 8.671], [7.786, 12.314, 13.131], [5.385, 8.993, 10.472], [0.008, 11.741, 11.39], [10.945, 8.911, 0.719], [7.363, 8.598, 0.547], [5.457, 0.039, 1.953], [12.604, 4.411, 11.124], [3.766, 10.844, 10.337], [11.764, 11.737, 13.165], [4.531, 7.239, 11.995], [3.156, 0.674, 4.817], [6.636, 2.393, 5.771]], "Sb": [[5.16, 8.176, 4.864], [9.837, 5.241, 8.159], [4.087, 13.366, 11.333], [1.239, 11.597, 1.808], [12.81, 8.856, 7.039], [6.115, 7.468, 8.374], [6.655, 11.889, 3.934], [10.998, 5.776, 4.613], [2.447, 5.91, 10.868], [13.105, 1.719, 3.639], [12.521, 5.086, 1.397], [7.024, 2.277, 12.246], [11.748, 1.542, 8.783], [3.971, 2.098, 8.337], [11.998, 1.55, 13.027], [4.979, 5.974, 1.96], [9.876, 11.496, 6.039], [1.992, 11.778, 4.652], [3.992, 2.159, 2.716], [0.38, 13.302, 8.163]], "Se": [[9.331, 13.431, 4.307], [8.707, 5.354, 5.836], [11.05, 9.576, 11.99], [0.915, 8.749, 5.049], [7.942, 3.698, 9.379], [3.416, 6.437, 3.944], [1.208, 0.176, 11.179], [4.104, 8.053, 0.57], [12.48, 11.437, 9.303], [11.272, 2.431, 6.369], [12.401, 11.334, 2.779], [10.09, 13.225, 12.211], [6.39, 3.093, 3.512], [6.803, 0.048, 10.893], [6.929, 7.247, 3.157], [6.56, 5.95, 12.132], [13.263, 12.469, 5.781], [7.483, 0.93, 0.961], [4.525, 10.31, 3.464], [5.137, 3.922, 6.916], [13.592, 3.407, 9.222], [7.588, 10.273, 5.876], [10.626, 8.331, 4.229], [10.582, 3.356, 11.753], [12.399, 6.728, 10.805], [4.432, 2.743, 12.52]], "Te": [[8.666, 10.652, 1.746], [4.405, 11.974, 0.196], [1.781, 2.201, 6.51], [13.598, 7.879, 1.191], [2.929, 6.828, 8.187], [5.374, 13.589, 6.156], [1.65, 9.575, 11.438], [0.669, 4.284, 3.481], [10.871, 2.318, 1.91], [9.456, 6.7, 0.478], [1.225, 0.789, 1.506], [9.064, 13.192, 8.149], [0.74, 3.975, 13.09], [9.077, 7.965, 8.624], [7.583, 9.81, 11.537], [3.032, 10.978, 7.825], [12.731, 6.048, 6.898]]}}, "structure_relaxed_by_dft": {"cubic_cell_side_angstrom": 13.605, "positions_angstrom": {"Ge": [[4.153, 3.948, 10.276], [9.505, 7.451, 11.36], [12.846, 9.034, 3.452], [9.082, 1.215, 6.258], [6.299, 5.262, 9.941], [1.521, 8.961, 8.595], [7.734, 12.433, 13.002], [5.446, 8.906, 10.622], [13.358, 11.758, 11.289], [10.938, 8.812, 0.819], [7.329, 8.669, 0.742], [5.424, 0.074, 1.903], [12.474, 4.356, 11.125], [3.828, 10.786, 10.348], [11.492, 11.521, 13.092], [4.543, 7.11, 12.085], [3.208, 0.864, 4.818], [6.768, 2.138, 5.753]], "Sb": [[5.15, 8.398, 4.894], [10.111, 5.349, 8.157], [3.906, 13.391, 11.247], [1.285, 11.613, 2.02], [12.783, 8.865, 7.114], [6.17, 7.503, 8.416], [6.702, 11.85, 3.723], [11.025, 5.864, 4.554], [2.432, 5.859, 10.874], [13.1, 1.712, 3.676], [12.447, 5.044, 1.48], [6.852, 2.286, 12.087], [11.868, 1.402, 8.815], [4.042, 2.063, 8.329], [11.902, 1.453, 13.162], [4.962, 5.98, 2.155], [9.792, 11.353, 6.02], [2.095, 11.933, 4.817], [4.137, 2.298, 2.704], [0.547, 13.396, 8.07]], "Se": [[9.431, 13.4, 4.349], [8.843, 5.376, 5.783], [11.24, 9.288, 11.937], [0.937, 8.948, 5.143], [8.194, 3.959, 9.512], [3.359, 6.637, 4.044], [0.881, 0.213, 11.225], [3.934, 7.866, 0.638], [12.559, 11.444, 9.049], [11.097, 2.488, 6.513], [12.406, 11.275, 2.78], [10.073, 13.272, 11.999], [6.611, 2.926, 3.547], [6.525, 0.222, 10.555], [6.921, 7.272, 3.364], [6.609, 5.893, 12.262], [13.33, 12.623, 5.695], [7.385, 1.056, 0.791], [4.594, 10.345, 3.206], [5.511, 3.725, 7.001], [13.572, 3.329, 9.283], [7.524, 10.164, 5.847], [10.688, 8.458, 4.277], [10.505, 3.263, 11.906], [12.131, 6.533, 10.521], [4.28, 2.812, 12.435]], "Te": [[8.711, 10.888, 1.64], [4.423, 12.039, 0.062], [1.901, 2.498, 6.506], [0.078, 7.793, 1.31], [2.988, 6.767, 8.258], [5.386, 13.521, 6.069], [1.571, 9.586, 11.252], [0.738, 4.276, 3.435], [10.8, 2.334, 2.079], [9.342, 6.688, 0.754], [1.158, 0.785, 1.542], [9.04, 13.06, 8.162], [0.557, 3.89, 13.104], [9.166, 7.994, 8.533], [7.693, 9.705, 11.613], [3.214, 10.794, 7.779], [12.839, 6.046, 6.754]]}}, "run_times": ["a learned potential's quench at 0.5 K/ps in LAMMPS, 4 melts to a run, 4 runs (399 to 401 atoms): 5,613 to 5,815 s each on 4 vCPUs (AMD EPYC).", "a learned potential's quench of 6 small cells in LAMMPS (81 atoms): 195 s on 4 vCPUs (AMD EPYC).", "r²SCAN-D3 relaxation, 6 runs (79 to 81 atoms): 206 to 499 s each on 16 vCPUs (Intel Xeon).", "r²SCAN-D3 single point, 6 runs (79 to 81 atoms): 14 to 32 s each on 16 vCPUs (Intel Xeon).", "HSE06 single point, 6 runs (79 to 81 atoms): 47 to 72 s each on 16 vCPUs (Intel Xeon)."]}